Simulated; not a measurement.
{"material": "I-42d MgGeAs₂(001) on P-3m1 TiS₂(0001)", "family": "junctions of semiconductors and insulators", "design": {"substrate": "TiS2", "film": "MgGeAs2", "fit": 1}, "method": "One abrupt interface between two stoichiometric slabs in vacuum, at 0 K, with the film strained to the substrate. Indices are on the axes of each space group's standard setting. Each crystal was relaxed beforehand in r²SCAN+rVV10 in VASP. The learned potential PET-MAD ranked its faces and endings, and with D3 chose the arrangement, and but for magnetic metals and some other magnets set the film's thinning and inner displacements and each slab's far face, which DFT holds as they are. r²SCAN+rVV10 in our DFT code (PAW, 480 eV, dipole correction) relaxed up to 6 Å on each side of the interface, and the same atoms of each slab alone, for up to three pairs of endings. The values are those of the pair with the highest work of separation less the cost of its two cuts, which is the potential's less what the bare slabs gain in DFT. Band edges are those of the unstrained bulk crystals in HSE06, plus any spin–orbit shift from r²SCAN in VASP, lined up by the atoms' potentials in each slab's middle, and followed to the interface along any field there.", "check_against_measurements": {"summary": "The valence offsets were compared with published measurements on 103 pairs, whatever face was measured, and the conduction offsets on 40, many of them derived from measured gaps. They were 0.91 and 0.93 eV off (root mean square). Half of the valence offsets were within 0.38 eV, but 19 missed by over 1 eV, and the worst by 3.9 eV. Sorted afterwards, those with a face that is said to be made neutral by a partly filled plane, or with a warning of a field, did no better than predicting no change, and those with a gap of over 6 eV were about 1.2 eV off. The work and the dipole are unchecked. About a fifth of the library was added after this comparison: most of its magnets, ordered alloys and semimetals, every crystal of over 24 atoms, and those with Pr, Nd or a noble gas.", "properties": {"valence offset": {"bar": "missed, with a mean error in a change of 0.92 eV, against a bar of 0.35 and 1.76 for predicting no change", "least_change_taken_as_resolved": "0.95 eV"}, "conduction offset": {"bar": "missed, with a mean error in a change of 0.70 eV, against a bar of 0.35 and 1.42 for predicting no change", "least_change_taken_as_resolved": "0.95 eV"}}}, "known_limit": "Our DFT code often warns that a k-mesh, which is shifted off Γ, lacks the crystal's symmetry. For 107 bulk crystals with that warning, the HSE06 gaps were within 0.1 eV of VASP's. Its effect on the slabs is untested.", "warnings": ["Nothing tests how far the two crystals would react in time, or whether this interface could be grown. Other faces, endings or oxygen contents can give very different values."], "caution": "Some of these results are doubtful; see the notes after them.", "substrate": {"formula": "TiS2", "space_group": "P-3m1", "lattice_lengths_A": [3.412, 3.412, 5.724], "face": "(0001)", "cells_in_the_ending": 1, "outer_planes_before_relaxing": "S, Ti at 1.4 Å, S at 2.8 Å", "on_the_relaxed_bare_face": "each element's outermost atom lies at a depth of 0.0 Å for S and 1.4 Å for Ti", "hse06_gap_eV": 0.61, "r2scan_rvv10_gap_without_spin_orbit_coupling_eV": 0.12, "spin_orbit_coupling_included": false, "bare_ionisation_energy_eV": 6.28, "bare_electron_affinity_eV": 5.67}, "film": {"formula": "MgGeAs2", "space_group": "I-42d", "lattice_lengths_A": [5.944, 5.944, 11.071], "face": "(001)", "cells_in_the_ending": 1, "outer_planes_before_relaxing": "As, MgGe at 1.4 Å, As₂ at 2.8 Å (the cut goes through a plane of As₂, and leaves it partly filled, with As)", "on_the_relaxed_bare_face": "each element's outermost atom lies at a depth of 0.0 Å for Ge, 0.1 Å for As and 0.4 Å for Mg", "note": "The lattice lengths are the unstrained crystal's, and the bare levels the strained film's.", "hse06_gap_eV": 1.51, "r2scan_rvv10_gap_without_spin_orbit_coupling_eV": 1.25, "spin_orbit_coupling_included": true, "bare_ionisation_energy_eV": 4.94, "bare_electron_affinity_eV": 3.43}, "fit": "3 cells of MgGeAs₂(001) on 10 of TiS₂(0001), with [010] along [1-100], in 100.8 Å² and 216 atoms; the film is strained by −0.6% and −4.3% in the plane and +3.4% along its normal", "values": {"valence_offset_eV": -0.81, "conduction_offset_eV": 0.09, "work_of_separation_J_per_m2": 0.8, "shortest_distance_across_A": 2.3, "interface_dipole_eV": -2.15, "alignment": "between types I and II, as the two conduction edges are nearly level"}, "standard_errors": {}, "definitions": {"valence_offset_eV": "The film's valence edge less the substrate's.", "conduction_offset_eV": "The film's conduction edge less the substrate's.", "work_of_separation_J_per_m2": "The energy to part the interface into two relaxed slabs, with the film still strained.", "shortest_distance_across_A": "The shortest distance between an atom of the substrate and one of the film.", "interface_dipole_eV": "How far joining raises the film's levels against the substrate's, from where a common vacuum level puts them."}, "search": ["the learned potential PET-MAD, with D3's dispersion, relaxed 32 placings, and has a work of separation of 0.98 J/m² for this one", "TiS₂ ends, before relaxing and in one cell of its face, in S, Ti at 1.4 Å, S at 2.8 Å", "MgGeAs₂ ends, before relaxing and in one cell of its face, in As, MgGe at 1.4 Å, As₂ at 2.8 Å (the cut goes through a plane of As₂, and leaves it partly filled, with As)"], "other_endings": [], "bonding": "shortest distance across 2.30 Å (Ge–S, the film's atom first); contacts within 1.17 times their covalent radii and 0.7 Å of both atoms' shortest: Ge–S 1.0 per nm² at 2.30 Å, As–S 2.0 per nm² at 2.32–2.39 Å, Mg–S 6.0 per nm² at 2.47–2.61 Å", "structure": {"cell_A": [[0.0, 5.91, 0.0], [-17.061, 0.0, 0.0], [0.0, 0.0, 57.6]], "symbols": "S Ti S S Ti S S Ti S S Ti S S Ti S S Ti S S Ti S S Ti S S Ti S S Ti S S Ti S S Ti S S Ti S S Ti S S Ti S S Ti S S Ti S S Ti S S Ti S S Ti S S Ti S S Ti S S Ti S S Ti S S Ti S S Ti S S Ti S S Ti S S Ti S S Ti S S Ti S S Ti S S Ti S S Ti S S Ti S S Ti S S Ti S S Ti S S Ti S S Ti S As Mg Ge As As Mg Ge As As Mg Ge As As Mg Ge As As Mg Ge As As Mg Ge As As Mg Ge As As Mg Ge As As Mg Ge As As Mg Ge As As Mg Ge As As Mg Ge As As Mg Ge As As Mg Ge As As Mg Ge As As Mg Ge As As Mg Ge As As Mg Ge As As Mg Ge As As Mg Ge As As Mg Ge As As Mg Ge As As Mg Ge As As Mg Ge As", "substrate_atoms": 120, "positions_from_the_learned_potential_A": [[-11.94, 0.98, 6.83], [-13.65, 5.9, 8.24], [-13.65, 1.97, 9.64], [-11.94, 0.98, 12.55], [-13.65, 0.0, 13.96], [-13.65, 1.97, 15.37], [-11.94, 0.98, 18.28], [-13.65, 0.0, 19.68], [-13.65, 1.97, 21.09], [-11.94, 1.01, 23.92], [-13.61, 0.02, 25.28], [-13.64, 1.93, 26.81], [-13.65, 3.93, 6.83], [-15.36, 2.94, 8.24], [-15.36, 4.92, 9.64], [-13.65, 3.94, 12.55], [-15.35, 2.96, 13.96], [-15.35, 4.93, 15.37], [-13.65, 3.94, 18.28], [-15.35, 2.96, 19.68], [-15.35, 4.93, 21.09], [-13.65, 3.93, 23.96], [-15.31, 2.89, 25.33], [-15.27, 4.93, 26.73], [-8.53, 0.98, 6.83], [-10.24, 5.9, 8.24], [-10.24, 1.97, 9.64], [-8.53, 0.98, 12.55], [-10.24, 0.0, 13.96], [-10.24, 1.97, 15.37], [-8.53, 0.98, 18.28], [-10.24, 0.0, 19.68], [-10.24, 1.97, 21.09], [-8.53, 0.99, 23.97], [-10.3, 0.02, 25.3], [-10.28, 1.94, 26.85], [-10.24, 3.93, 6.83], [-11.95, 2.94, 8.24], [-11.94, 4.92, 9.64], [-10.24, 3.94, 12.55], [-11.94, 2.96, 13.96], [-11.94, 4.93, 15.37], [-10.24, 3.94, 18.28], [-11.94, 2.96, 19.68], [-11.94, 4.93, 21.09], [-10.25, 3.93, 23.98], [-11.96, 2.96, 25.36], [-11.96, 4.94, 26.82], [-5.12, 0.98, 6.83], [-6.83, 5.9, 8.24], [-6.83, 1.97, 9.64], [-5.12, 0.98, 12.55], [-6.82, 0.0, 13.96], [-6.82, 1.97, 15.37], [-5.12, 0.98, 18.28], [-6.82, 0.0, 19.68], [-6.82, 1.97, 21.09], [-5.08, 1.05, 24.01], [-6.75, 0.1, 25.32], [-6.85, 2.02, 26.84], [-6.83, 3.93, 6.83], [-8.54, 2.94, 8.24], [-8.53, 4.92, 9.64], [-6.82, 3.94, 12.55], [-8.53, 2.96, 13.96], [-8.53, 4.93, 15.37], [-6.82, 3.94, 18.28], [-8.53, 2.96, 19.68], [-8.53, 4.93, 21.09], [-6.86, 3.98, 24.02], [-8.6, 2.89, 25.35], [-8.55, 4.94, 26.78], [-1.71, 0.98, 6.83], [-3.42, 5.9, 8.24], [-3.41, 1.97, 9.64], [-1.71, 0.98, 12.55], [-3.41, 0.0, 13.96], [-3.41, 1.97, 15.37], [-1.71, 0.98, 18.28], [-3.41, 0.0, 19.68], [-3.41, 1.97, 21.09], [-1.71, 1.03, 24.02], [-3.37, 0.0, 25.41], [-3.46, 2.0, 26.82], [-3.41, 3.93, 6.83], [-5.12, 2.94, 8.24], [-5.12, 4.92, 9.64], [-3.41, 3.94, 12.55], [-5.12, 2.96, 13.96], [-5.12, 4.93, 15.37], [-3.41, 3.94, 18.28], [-5.12, 2.96, 19.68], [-5.12, 4.93, 21.09], [-3.4, 3.97, 24.06], [-5.18, 3.07, 25.39], [-5.15, 5.01, 26.89], [-15.36, 0.98, 6.83], [-0.0, 5.9, 8.24], [-0.0, 1.97, 9.64], [-15.35, 0.98, 12.55], [0.0, 0.0, 13.96], [-0.0, 1.97, 15.37], [-15.35, 0.98, 18.28], [0.0, 0.0, 19.68], [-0.0, 1.97, 21.09], [-15.37, 0.98, 23.95], [-0.03, 0.04, 25.36], [-17.02, 1.98, 26.88], [-0.0, 3.93, 6.83], [-1.71, 2.94, 8.24], [-1.71, 4.92, 9.64], [-17.06, 3.94, 12.55], [-1.71, 2.96, 13.96], [-1.71, 4.93, 15.37], [-17.06, 3.94, 18.28], [-1.71, 2.96, 19.68], [-1.71, 4.93, 21.09], [-17.05, 3.95, 24.01], [-1.63, 3.01, 25.41], [-1.66, 4.97, 26.93], [-8.02, 2.73, 50.77], [-8.74, 0.64, 49.46], [-12.31, 3.07, 49.02], [-7.53, 4.94, 47.82], [-10.57, 1.82, 47.91], [-9.12, 3.4, 46.41], [-11.89, 0.45, 46.37], [-10.49, 5.04, 44.96], [-7.65, 1.79, 44.95], [-11.91, 3.41, 43.54], [-9.06, 0.45, 43.52], [-10.37, 1.93, 42.1], [-7.76, 4.89, 42.09], [-11.91, 0.46, 40.65], [-9.07, 3.41, 40.67], [-7.65, 2.08, 39.24], [-10.49, 4.74, 39.23], [-9.06, 0.45, 37.82], [-11.91, 3.4, 37.79], [-7.53, 4.89, 36.37], [-10.6, 1.93, 36.37], [-9.07, 3.41, 34.93], [-11.91, 0.46, 34.95], [-10.57, 4.94, 33.49], [-7.6, 1.84, 33.48], [-12.05, 3.46, 31.89], [-9.15, 0.48, 32.2], [-10.35, 1.93, 30.71], [-7.71, 5.18, 30.57], [-11.7, 0.76, 28.68], [-8.29, 2.66, 29.67], [-9.43, 4.65, 28.89], [-2.33, 2.73, 50.77], [-3.05, 0.64, 49.46], [-6.62, 3.07, 49.02], [-1.85, 4.94, 47.82], [-4.88, 1.82, 47.91], [-3.43, 3.4, 46.41], [-6.21, 0.45, 46.37], [-4.8, 5.04, 44.96], [-1.96, 1.79, 44.95], [-6.22, 3.41, 43.54], [-3.38, 0.45, 43.52], [-4.68, 1.93, 42.1], [-2.07, 4.89, 42.09], [-6.22, 0.46, 40.65], [-3.38, 3.41, 40.67], [-1.96, 2.08, 39.24], [-4.8, 4.74, 39.23], [-3.38, 0.45, 37.82], [-6.22, 3.4, 37.79], [-1.84, 4.89, 36.37], [-4.91, 1.93, 36.37], [-3.38, 3.41, 34.93], [-6.23, 0.46, 34.95], [-4.88, 4.96, 33.45], [-1.92, 1.85, 33.55], [-6.22, 3.34, 31.82], [-3.31, 0.42, 32.24], [-4.56, 1.7, 30.54], [-1.98, 4.95, 30.8], [-6.21, 0.55, 28.73], [-2.61, 2.16, 28.96], [-3.89, 4.07, 29.7], [-13.7, 2.73, 50.77], [-14.42, 0.64, 49.46], [-0.94, 3.07, 49.02], [-13.22, 4.94, 47.82], [-16.26, 1.82, 47.91], [-14.8, 3.4, 46.41], [-0.52, 0.45, 46.37], [-16.18, 5.04, 44.96], [-13.33, 1.79, 44.95], [-0.53, 3.41, 43.54], [-14.75, 0.45, 43.52], [-16.06, 1.93, 42.1], [-13.44, 4.89, 42.09], [-0.53, 0.46, 40.65], [-14.76, 3.41, 40.67], [-13.33, 2.08, 39.24], [-16.18, 4.74, 39.23], [-14.75, 0.45, 37.82], [-0.53, 3.4, 37.79], [-13.21, 4.89, 36.37], [-16.29, 1.93, 36.37], [-14.75, 3.41, 34.93], [-0.54, 0.46, 34.95], [-16.17, 5.0, 33.53], [-13.31, 1.83, 33.49], [-0.43, 3.34, 32.07], [-14.77, 0.46, 32.15], [-16.01, 1.82, 30.61], [-13.45, 5.22, 30.4], [-0.5, 0.38, 28.88], [-13.95, 2.56, 29.48], [-15.38, 4.47, 29.03]], "relaxed_positions_A": [[-11.94, 0.98, 6.83], [-13.65, 5.9, 8.24], [-13.65, 1.97, 9.64], [-11.94, 0.98, 12.55], [-13.65, 0.0, 13.96], [-13.65, 1.97, 15.37], [-11.94, 0.98, 18.28], [-13.65, 0.0, 19.68], [-13.65, 1.97, 21.09], [-11.95, 1.0, 23.92], [-13.65, -0.01, 25.29], [-13.67, 1.93, 26.83], [-13.65, 3.93, 6.83], [-15.36, 2.94, 8.24], [-15.36, 4.92, 9.64], [-13.65, 3.94, 12.55], [-15.35, 2.96, 13.96], [-15.35, 4.93, 15.37], [-13.65, 3.94, 18.28], [-15.35, 2.96, 19.68], [-15.35, 4.93, 21.09], [-13.65, 3.93, 23.95], [-15.33, 2.93, 25.34], [-15.28, 4.93, 26.76], [-8.53, 0.98, 6.83], [-10.24, 5.9, 8.24], [-10.24, 1.97, 9.64], [-8.53, 0.98, 12.55], [-10.24, 0.0, 13.96], [-10.24, 1.97, 15.37], [-8.53, 0.98, 18.28], [-10.24, 0.0, 19.68], [-10.24, 1.97, 21.09], [-8.55, 0.98, 23.99], [-10.33, -0.0, 25.32], [-10.29, 1.93, 26.87], [-10.24, 3.93, 6.83], [-11.95, 2.94, 8.24], [-11.94, 4.92, 9.64], [-10.24, 3.94, 12.55], [-11.94, 2.96, 13.96], [-11.94, 4.93, 15.37], [-10.24, 3.94, 18.28], [-11.94, 2.96, 19.68], [-11.94, 4.93, 21.09], [-10.26, 3.92, 23.98], [-11.98, 2.94, 25.37], [-11.98, 4.92, 26.84], [-5.12, 0.98, 6.83], [-6.83, 5.9, 8.24], [-6.83, 1.97, 9.64], [-5.12, 0.98, 12.55], [-6.82, 0.0, 13.96], [-6.82, 1.97, 15.37], [-5.12, 0.98, 18.28], [-6.82, 0.0, 19.68], [-6.82, 1.97, 21.09], [-5.08, 1.03, 24.02], [-6.77, 0.1, 25.33], [-6.84, 2.01, 26.86], [-6.83, 3.93, 6.83], [-8.54, 2.94, 8.24], [-8.53, 4.92, 9.64], [-6.82, 3.94, 12.55], [-8.53, 2.96, 13.96], [-8.53, 4.93, 15.37], [-6.82, 3.94, 18.28], [-8.53, 2.96, 19.68], [-8.53, 4.93, 21.09], [-6.87, 3.97, 24.02], [-8.62, 2.9, 25.38], [-8.57, 4.93, 26.79], [-1.71, 0.98, 6.83], [-3.42, 5.9, 8.24], [-3.41, 1.97, 9.64], [-1.71, 0.98, 12.55], [-3.41, 0.0, 13.96], [-3.41, 1.97, 15.37], [-1.71, 0.98, 18.28], [-3.41, 0.0, 19.68], [-3.41, 1.97, 21.09], [-1.71, 1.01, 24.01], [-3.34, -0.04, 25.4], [-3.45, 1.98, 26.81], [-3.41, 3.93, 6.83], [-5.12, 2.94, 8.24], [-5.12, 4.92, 9.64], [-3.41, 3.94, 12.55], [-5.12, 2.96, 13.96], [-5.12, 4.93, 15.37], [-3.41, 3.94, 18.28], [-5.12, 2.96, 19.68], [-5.12, 4.93, 21.09], [-3.4, 3.94, 24.04], [-5.19, 3.06, 25.38], [-5.14, 4.99, 26.88], [-15.36, 0.98, 6.83], [-0.0, 5.9, 8.24], [-0.0, 1.97, 9.64], [-15.35, 0.98, 12.55], [0.0, 0.0, 13.96], [0.0, 1.97, 15.37], [-15.35, 0.98, 18.28], [0.0, 0.0, 19.68], [0.0, 1.97, 21.09], [-15.37, 0.99, 23.95], [0.01, 0.03, 25.37], [-17.03, 1.98, 26.89], [-0.0, 3.93, 6.83], [-1.71, 2.94, 8.24], [-1.71, 4.92, 9.64], [-17.06, 3.94, 12.55], [-1.71, 2.96, 13.96], [-1.71, 4.93, 15.37], [-17.06, 3.94, 18.28], [-1.71, 2.96, 19.68], [-1.71, 4.93, 21.09], [-17.07, 3.95, 24.0], [-1.62, 2.97, 25.41], [-1.66, 4.95, 26.93], [-8.01, 2.74, 50.79], [-8.73, 0.65, 49.47], [-12.31, 3.09, 49.03], [-7.53, 4.95, 47.83], [-10.56, 1.83, 47.92], [-9.11, 3.41, 46.43], [-11.89, 0.46, 46.38], [-10.49, 5.05, 44.97], [-7.64, 1.8, 44.97], [-11.9, 3.42, 43.55], [-9.06, 0.46, 43.53], [-10.37, 1.94, 42.11], [-7.75, 4.9, 42.11], [-11.9, 0.47, 40.66], [-9.06, 3.42, 40.69], [-7.64, 2.09, 39.25], [-10.48, 4.75, 39.24], [-9.06, 0.47, 37.83], [-11.9, 3.42, 37.81], [-7.52, 4.9, 36.39], [-10.6, 1.94, 36.38], [-9.06, 3.42, 34.94], [-11.91, 0.47, 34.97], [-10.56, 4.96, 33.51], [-7.61, 1.84, 33.5], [-12.04, 3.47, 31.92], [-9.14, 0.49, 32.2], [-10.37, 1.93, 30.72], [-7.71, 5.18, 30.55], [-11.7, 0.74, 28.65], [-8.29, 2.65, 29.69], [-9.45, 4.64, 28.92], [-2.33, 2.74, 50.79], [-3.05, 0.65, 49.47], [-6.62, 3.09, 49.03], [-1.84, 4.95, 47.83], [-4.88, 1.83, 47.92], [-3.43, 3.41, 46.43], [-6.2, 0.46, 46.38], [-4.8, 5.05, 44.97], [-1.95, 1.8, 44.97], [-6.22, 3.42, 43.55], [-3.37, 0.46, 43.53], [-4.68, 1.94, 42.11], [-2.07, 4.9, 42.11], [-6.22, 0.47, 40.66], [-3.38, 3.42, 40.69], [-1.96, 2.09, 39.25], [-4.8, 4.75, 39.24], [-3.37, 0.47, 37.83], [-6.22, 3.42, 37.81], [-1.84, 4.9, 36.39], [-4.91, 1.94, 36.38], [-3.37, 3.42, 34.94], [-6.22, 0.47, 34.97], [-4.86, 4.99, 33.48], [-1.91, 1.87, 33.57], [-6.21, 3.36, 31.85], [-3.29, 0.44, 32.24], [-4.57, 1.72, 30.55], [-1.97, 4.96, 30.8], [-6.13, 0.51, 28.69], [-2.62, 2.19, 28.95], [-3.91, 4.1, 29.7], [-13.7, 2.74, 50.79], [-14.42, 0.65, 49.47], [-0.93, 3.09, 49.03], [-13.21, 4.95, 47.83], [-16.25, 1.83, 47.92], [-14.8, 3.41, 46.43], [-0.52, 0.46, 46.38], [-16.17, 5.05, 44.97], [-13.33, 1.8, 44.97], [-0.53, 3.42, 43.55], [-14.75, 0.46, 43.53], [-16.05, 1.94, 42.11], [-13.44, 4.9, 42.11], [-0.53, 0.47, 40.66], [-14.75, 3.42, 40.69], [-13.33, 2.09, 39.25], [-16.17, 4.75, 39.24], [-14.75, 0.47, 37.83], [-0.53, 3.42, 37.81], [-13.21, 4.9, 36.39], [-16.28, 1.94, 36.38], [-14.75, 3.42, 34.94], [-0.53, 0.47, 34.97], [-16.17, 5.0, 33.55], [-13.32, 1.84, 33.52], [-0.41, 3.34, 32.05], [-14.77, 0.47, 32.16], [-16.01, 1.81, 30.6], [-13.43, 5.21, 30.45], [-0.49, 0.37, 28.84], [-13.94, 2.53, 29.45], [-15.35, 4.48, 29.1]], "largest_force_eV_per_A": 0.055}, "notes_on_the_results": {"warnings": ["Alone, the slab of MgGeAs₂ has states deep in its gap, as a face that isn't fully reconstructed does. Its bare levels, the dipole and the work may therefore be far from a real surface's, and so may the line-up where the crystals hardly bond.", "The joined cell has next to no gap in r²SCAN, so the offsets depend on how the states there are filled.", "The joined cell has rearranged, moving an atom of As in MgGeAs₂ by 2.2 Å, and another search could end elsewhere.", "Alone, the slab of MgGeAs₂ has rearranged, moving an atom of Ge by 2.1 Å. Its bare levels are that slab's, and the work is measured against it."]}, "run_times": ["structure search with the learned potential PET-MAD and D3 (216 atoms): 515 s on 16 vCPUs (AMD EPYC).", "r²SCAN+rVV10 potentials and edges of a bulk crystal in our DFT code, 2 runs (3 to 8 atoms): 6 to 9 s each on 16 vCPUs (AMD EPYC, Intel Xeon).", "HSE06 band edges of a bulk crystal in our DFT code, 2 runs (3 to 8 atoms): 12 to 21 s each on 16 vCPUs (AMD EPYC, Intel Xeon).", "r²SCAN+rVV10 relaxation of a slab in our DFT code (216 atoms): 1,348 s on 60 vCPUs (Intel Xeon).", "r²SCAN+rVV10 single point of a slab in our DFT code, 3 runs (96 to 216 atoms): 39 to 452 s each on 16 vCPUs (AMD EPYC, Intel Xeon).", "r²SCAN+rVV10 relaxation of a slab in our DFT code, 2 runs (96 to 120 atoms): 47 to 601 s each on 16 vCPUs (AMD EPYC, Intel Xeon).", "r²SCAN+rVV10 relaxation of a slab in our DFT code, with no result as it stopped with an error, 2 runs: 681 to 749 s each on 16 vCPUs (Intel Xeon)."]}